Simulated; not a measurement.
{"material": "P6₃/mcm Zr₅Si₃(0001) on P6₃mc ZnS(0001)A [4H polytype]", "family": "metals on semiconductors and insulators", "design": {"substrate": "ZnS P6_3mc", "film": "Zr5Si3", "fit": 1}, "method": "One abrupt interface between two stoichiometric slabs in vacuum, at 0 K, with the film strained to the substrate. Indices are on the axes of each space group's standard setting. Each crystal was relaxed beforehand in r²SCAN+rVV10 in VASP. The learned potential PET-MAD ranked its faces and endings, and with D3 chose the arrangement, and but for magnetic metals and some other magnets set the film's thinning and inner displacements and each slab's far face, which DFT holds as they are. r²SCAN+rVV10 in our DFT code (PAW, 480 eV, dipole correction) relaxed up to 6 Å on each side of the interface, and the same atoms of each slab alone, for up to three pairs of endings. The values are those of the pair with the highest work of separation less the cost of its two cuts, which is the potential's less what the bare slabs gain in DFT. Band edges are those of the unstrained bulk crystals in HSE06, plus any spin–orbit shift from r²SCAN in VASP, lined up by the atoms' potentials in each slab's middle, and followed to the interface along any field there.", "check_against_measurements": {"summary": "The barriers were compared with published measurements on 249 pairs, whatever face was measured and with a pair's two barriers related by its measured gap, and were 0.45 eV off for electrons and 0.53 for holes (root mean square), with the largest misses on wide gaps. Their differences between two substrates under one metal beat predicting none, though for electrons only narrowly without the gaps of over 5 eV, but those between two metals on one substrate didn't: they were 0.44 eV off against 0.38, though 70% of those measured at 0.2 eV or more had the right sign. The works were compared with those of 62 pairs, mostly from liquid drops on ceramics or glass and then raised by 28% (the median by which the solid metals' calculated surface energies exceed their liquids' measured surface tensions), and were 0.76 J/m² too high on average, most of all on nitrides, SiC and diamond, and their differences were worse than predicting none (1.04 against 0.54 J/m²). The dipole is unchecked. Where two metals' barriers were calculated to differ by 0.65 eV or more, the measured difference was typically a third of that, so a ranking of metals is the calculation's, and may not hold in real contacts. The 25 electron barriers that were calculated at 0.6 eV or less, with 1.5 eV or more for holes, were 0.5 eV too low on average. About a fifth of the library was added after this comparison: most of its magnets, ordered alloys and semimetals, every crystal of over 24 atoms, and those with Pr, Nd or a noble gas. Eleven electron barriers with those metals, seven of them Cr's, were then 0.77 eV off, or 0.43 without Cr on BN, which was 2.2 eV too low. Three more were stopped unfinished.", "properties": {"electron barrier": {"bar": "missed, with an error in a change of substrate of 0.63 eV, against a bar of 0.40 and 1.31 for predicting no change", "least_change_taken_as_resolved": "0.65 eV"}, "hole barrier": {"bar": "missed, with an error in a change of substrate of 0.80 eV, against a bar of 0.40 and 1.71 for predicting no change", "least_change_taken_as_resolved": "0.8 eV"}}, "failed": {"a barrier's change between two metals on one substrate": "an error of 0.44 eV, against a bar of 0.40 and 0.38 for predicting no change", "work of separation": "an error in a change of 1.04 J/m², against a bar of 0.45 and 0.54 for predicting no change"}}, "warnings": ["Nothing tests how far the two crystals would react in time, or whether this interface could be grown. Other faces, endings or oxygen contents can give very different values."], "caution": "Some of these results are doubtful; see the notes after them.", "substrate": {"formula": "ZnS", "space_group": "P6_3mc", "lattice_lengths_A": [3.796, 3.796, 12.425], "face": "(0001)A", "cells_in_the_ending": 4, "outer_planes_before_relaxing": "S, Zn₄ at 2.3 Å", "on_the_relaxed_bare_face": "each element's outermost atom lies at a depth of 0.0 Å for S and 1.6 Å for Zn", "hse06_gap_eV": 3.44, "r2scan_rvv10_gap_without_spin_orbit_coupling_eV": 2.73, "spin_orbit_coupling_included": true, "bare_ionisation_energy_eV": 7.71, "bare_electron_affinity_eV": 4.27}, "film": {"formula": "Zr5Si3", "space_group": "P6_3/mcm", "lattice_lengths_A": [7.985, 7.985, 5.552], "face": "(0001)", "cells_in_the_ending": 1, "outer_planes_before_relaxing": "Zr₂, Zr₃Si₃ at 1.4 Å, Zr₂ at 2.8 Å", "on_the_relaxed_bare_face": "each element's outermost atom lies at a depth of 0.0 Å for Zr and 1.2 Å for Si", "note": "The lattice lengths are the unstrained crystal's, and the bare levels the strained film's.", "bare_work_function_eV": 2.7}, "fit": "1 cell of Zr₅Si₃(0001) on 4 of ZnS(0001)A, with [2-1-10] along [11-20], in 49.9 Å² and 104 atoms; the film is strained by −4.9% and −4.9% in the plane and +2.9% along its normal", "values": {"electron_barrier_eV": 1.06, "hole_barrier_eV": 2.38, "work_of_separation_J_per_m2": 2.51, "shortest_distance_across_A": 2.51, "interface_dipole_eV": -2.63}, "standard_errors": {}, "definitions": {"electron_barrier_eV": "The substrate's conduction edge less the Fermi level.", "hole_barrier_eV": "The Fermi level less the substrate's valence edge.", "work_of_separation_J_per_m2": "The energy to part the interface into two relaxed slabs, with the film still strained.", "shortest_distance_across_A": "The shortest distance between an atom of the substrate and one of the film.", "interface_dipole_eV": "How far joining raises the film's levels against the substrate's, from where a common vacuum level puts them."}, "search": ["the learned potential PET-MAD, with D3's dispersion, relaxed 64 placings of 6 pairs of endings, and has a work of separation of 2.50 J/m² for this one", "ZnS(0001)A is made neutral by a partly filled outer plane, and ends, before relaxing and in 4 cells of its face, in S, Zn₄ at 2.3 Å", "Zr₅Si₃ ends, before relaxing and in one cell of its face, in Zr₂, Zr₃Si₃ at 1.4 Å, Zr₂ at 2.8 Å", "this ZnS is the 4H polytype, with four planes of anions to a repeat"], "other_endings": ["in the same DFT with ZnS ending in another arrangement of the same planes, which ranks 0.14 J/m² behind: electron barrier 1.07 eV, hole barrier 2.37 eV, dipole −1.89 eV and work of separation 2.43 J/m², with a bare ionisation energy of 6.96 eV for ZnS and Zr–S nearest across (its joined cell's furthest atom, of Zn, moved 1.69 Å; less sure, for a rearranged joined cell and a rearranged bare slab)", "in the same DFT with ZnS ending in another arrangement of the same planes and Zr₅Si₃ ending in Zr, Zr₃Si₃ at 1.4 Å, Zr₂ at 2.8 Å (the cut goes through a plane of Zr₂, and leaves it partly filled, with Zr), which ranks 0.58 J/m² behind: electron barrier 1.46 eV, hole barrier 1.98 eV, dipole −2.12 eV and work of separation 2.09 J/m², with a bare ionisation energy of 6.96 eV for ZnS, a bare work function of 2.87 eV for Zr₅Si₃ and Zr–S nearest across (its joined cell's furthest atom, of Zn, moved 1.75 Å; less sure, for a rearranged joined cell, a rearranged bare slab and the start of a reaction or of mixing)"], "bonding": "shortest distance across 2.51 Å (Zr–S, the film's atom first); contacts within 1.17 times their covalent radii and 0.7 Å of both atoms' shortest: Zr–S 12.0 per nm² at 2.51–2.99 Å, Si–Zn 2.0 per nm² at 2.60 Å, Zr–Zn 16.0 per nm² at 2.79–2.99 Å", "structure": {"cell_A": [[7.592, 0.0, 0.0], [-3.796, 6.575, 0.0], [0.0, 0.0, 50.4]], "symbols": "S S S Zn Zn Zn Zn S S S S Zn Zn Zn Zn S S S S Zn Zn Zn Zn S S S S Zn Zn Zn Zn S S S S Zn Zn Zn Zn S S S S Zn Zn Zn Zn S S S S Zn Zn Zn Zn S S S S Zn Zn Zn Zn S Zr Zr Zr Si Si Si Zr Zr Zr Zr Zr Si Si Si Zr Zr Zr Zr Zr Si Si Si Zr Zr Zr Zr Zr Si Si Si Zr Zr Zr Zr Zr Si Si Si Zr Zr", "substrate_atoms": 64, "positions_from_the_learned_potential_A": [[1.86, 5.5, 6.58], [3.79, 2.16, 6.57], [-1.86, 5.51, 6.58], [3.79, 6.14, 7.51], [5.31, 3.52, 7.51], [3.8, 0.01, 7.45], [2.28, 3.52, 7.51], [-0.0, 0.02, 9.77], [-1.89, 3.28, 9.77], [3.8, 0.0, 9.8], [1.88, 3.28, 9.77], [5.68, 1.09, 10.56], [3.79, 4.39, 10.57], [1.91, 1.09, 10.56], [-0.0, 4.41, 10.56], [5.69, 1.1, 12.89], [3.8, 4.38, 12.89], [1.9, 1.1, 12.89], [0.0, 4.38, 12.89], [0.0, 0.0, 13.67], [-1.9, 3.29, 13.67], [0.0, 6.57, 13.67], [1.9, 3.29, 13.67], [0.0, 0.0, 15.99], [-1.9, 3.29, 15.99], [0.0, 6.57, 15.99], [1.9, 3.29, 15.99], [1.9, 5.48, 16.77], [3.8, 2.19, 16.77], [-1.9, 5.48, 16.77], [0.0, 2.19, 16.77], [1.9, 5.48, 19.1], [3.8, 2.19, 19.1], [-1.9, 5.48, 19.1], [0.0, 2.19, 19.1], [0.0, 0.0, 19.88], [-1.9, 3.29, 19.88], [0.0, 6.57, 19.88], [1.9, 3.29, 19.88], [0.0, 0.0, 22.2], [-1.9, 3.29, 22.2], [0.0, 6.57, 22.2], [1.9, 3.29, 22.2], [5.69, 1.1, 22.98], [3.8, 4.38, 22.98], [1.9, 1.1, 22.98], [0.0, 4.38, 22.98], [5.62, 1.15, 25.31], [3.82, 4.41, 25.29], [1.94, 1.11, 25.32], [0.03, 4.32, 25.37], [-0.02, 0.04, 25.88], [5.65, 3.32, 26.19], [0.0, 6.52, 26.1], [1.99, 3.29, 26.13], [7.34, 0.27, 28.14], [-1.99, 3.47, 28.55], [-0.01, 6.4, 28.47], [2.23, 3.19, 28.47], [2.05, 5.36, 29.26], [5.16, 1.44, 29.66], [-2.67, 6.17, 29.79], [0.11, 2.55, 28.82], [0.03, 1.75, 31.0], [5.73, 1.7, 43.82], [0.96, 3.33, 43.82], [0.96, 0.07, 43.83], [2.98, 1.7, 43.82], [2.33, 5.7, 43.82], [-1.47, 4.26, 43.83], [0.01, 6.08, 42.59], [3.81, 3.88, 42.59], [1.91, 1.69, 41.06], [6.66, 0.05, 41.05], [-0.93, 3.34, 41.05], [4.62, 1.69, 41.1], [1.51, 4.28, 41.1], [-2.29, 5.68, 41.1], [3.81, 3.88, 39.65], [0.02, 6.08, 39.65], [5.73, 1.69, 38.22], [0.96, 3.32, 38.22], [0.96, 0.06, 38.22], [3.01, 1.69, 38.22], [2.32, 5.68, 38.22], [-1.48, 4.29, 38.22], [0.02, 6.08, 36.79], [3.81, 3.88, 36.79], [1.91, 1.68, 35.36], [6.68, 0.08, 35.47], [-0.95, 3.33, 35.37], [4.6, 1.7, 35.3], [1.51, 4.27, 35.43], [-2.28, 5.66, 35.3], [3.71, 3.93, 33.88], [0.11, 6.01, 33.91], [5.67, 1.63, 32.57], [0.93, 3.29, 32.72], [0.95, 0.01, 32.58], [3.02, 1.66, 32.56], [2.27, 5.52, 31.96], [-1.55, 4.25, 32.58], [-0.17, 6.06, 30.96], [3.89, 3.66, 30.77]], "relaxed_positions_A": [[1.86, 5.5, 6.58], [3.79, 2.16, 6.57], [-1.86, 5.51, 6.58], [3.79, 6.14, 7.51], [5.31, 3.52, 7.51], [3.8, 0.01, 7.45], [2.28, 3.52, 7.51], [-0.0, 0.02, 9.77], [-1.89, 3.28, 9.77], [3.8, 0.0, 9.8], [1.88, 3.28, 9.77], [5.68, 1.09, 10.56], [3.79, 4.39, 10.57], [1.91, 1.09, 10.56], [-0.0, 4.41, 10.56], [5.69, 1.1, 12.89], [3.8, 4.38, 12.89], [1.9, 1.1, 12.89], [0.0, 4.38, 12.89], [0.0, 0.0, 13.67], [-1.9, 3.29, 13.67], [0.0, 6.57, 13.67], [1.9, 3.29, 13.67], [0.0, 0.0, 15.99], [-1.9, 3.29, 15.99], [0.0, 6.57, 15.99], [1.9, 3.29, 15.99], [1.9, 5.48, 16.77], [3.8, 2.19, 16.77], [-1.9, 5.48, 16.77], [0.0, 2.19, 16.77], [1.9, 5.48, 19.1], [3.8, 2.19, 19.1], [-1.9, 5.48, 19.1], [0.0, 2.19, 19.1], [0.0, 0.0, 19.88], [-1.9, 3.29, 19.88], [0.0, 6.57, 19.88], [1.9, 3.29, 19.88], [0.0, 0.0, 22.2], [-1.9, 3.29, 22.2], [0.0, 6.57, 22.2], [1.9, 3.29, 22.2], [5.69, 1.1, 22.98], [3.8, 4.38, 22.98], [1.9, 1.1, 22.98], [0.0, 4.38, 22.98], [5.6, 1.14, 25.3], [3.81, 4.41, 25.28], [1.92, 1.1, 25.31], [0.01, 4.32, 25.36], [-0.04, 0.04, 25.89], [5.64, 3.31, 26.19], [-0.02, 6.52, 26.13], [1.97, 3.3, 26.13], [7.25, 0.26, 28.14], [-1.98, 3.44, 28.54], [-0.11, 6.35, 28.48], [2.26, 3.18, 28.44], [2.01, 5.29, 29.31], [5.23, 1.36, 29.61], [-2.75, 6.25, 29.83], [0.13, 2.57, 28.79], [0.09, 1.82, 30.98], [5.77, 1.72, 43.85], [1.0, 3.35, 43.86], [1.0, 0.09, 43.86], [3.02, 1.72, 43.86], [2.37, 5.73, 43.85], [-1.43, 4.29, 43.86], [0.05, 6.11, 42.63], [3.86, 3.91, 42.63], [1.95, 1.72, 41.09], [6.7, 0.08, 41.09], [-0.89, 3.37, 41.09], [4.66, 1.72, 41.13], [1.55, 4.31, 41.14], [-2.24, 5.71, 41.13], [3.85, 3.91, 39.69], [0.06, 6.11, 39.69], [5.77, 1.72, 38.25], [1.0, 3.35, 38.26], [1.0, 0.09, 38.26], [3.05, 1.72, 38.26], [2.36, 5.71, 38.25], [-1.44, 4.31, 38.26], [0.06, 6.11, 36.83], [3.86, 3.91, 36.83], [1.96, 1.69, 35.44], [6.72, 0.12, 35.49], [-0.92, 3.35, 35.44], [4.63, 1.72, 35.25], [1.54, 4.28, 35.5], [-2.24, 5.68, 35.26], [3.69, 3.97, 33.88], [0.19, 6.0, 33.91], [5.71, 1.61, 32.55], [0.93, 3.26, 32.88], [0.94, 0.01, 32.6], [3.03, 1.65, 32.61], [2.27, 5.49, 31.89], [-1.52, 4.25, 32.63], [-0.19, 6.1, 30.98], [4.02, 3.66, 30.81]], "largest_force_eV_per_A": 0.029}, "notes_on_the_results": {"known_limit": "Against measurements of liquid metals on crystals with a gap, this method's works of separation did worse than predicting no change. They are those of ideal, clean faces, and can be many times the measured ones, above all on diamond, SiC and nitrides. ", "warnings": ["Alone, the slab of ZnS has states deep in its gap, as a face that isn't fully reconstructed does. Its bare levels, the dipole and the work may therefore be far from a real surface's, and so may the line-up where the crystals hardly bond.", "The joined cell has rearranged, moving an atom of Zn in ZnS by 1.7 Å, and another search could end elsewhere.", "Alone, the slab of ZnS has rearranged, moving an atom of S by 2.0 Å. Its bare levels are that slab's, and the work is measured against it."]}, "run_times": ["structure search with the learned potential PET-MAD and D3 (104 atoms): 359 s on 16 vCPUs (AMD EPYC).", "r²SCAN+rVV10 potentials and edges of a bulk crystal in our DFT code (8 atoms): 7 s on 16 vCPUs (AMD EPYC).", "HSE06 band edges of a bulk crystal in our DFT code (8 atoms): 20 s on 16 vCPUs (Intel Xeon).", "r²SCAN+rVV10 relaxation of a slab in our DFT code, 7 runs (40 to 104 atoms): 83 to 1,028 s each on 16 vCPUs (Intel Xeon).", "r²SCAN+rVV10 single point of a slab in our DFT code, 6 runs (40 to 104 atoms): 91 to 545 s each on 16 vCPUs (Intel Xeon).", "r²SCAN+rVV10 single point of a slab in our DFT code (104 atoms): 139 s on 60 vCPUs (Intel Xeon)."]}